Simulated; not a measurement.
{"material": "P6₃/mmc AuSn(10-11) on P-4m2 AlGaAs₂(100) [zincblende (110)]", "family": "metals on semiconductors and insulators", "design": {"substrate": "AlGaAs2", "film": "AuSn", "fit": 1}, "method": "One abrupt interface between two stoichiometric slabs in vacuum, at 0 K, with the film strained to the substrate. Indices are on the axes of each space group's standard setting. Each crystal was relaxed beforehand in r²SCAN+rVV10 in VASP. The learned potential PET-MAD ranked its faces and endings, and with D3 chose the arrangement, and but for magnetic metals and some other magnets set the film's thinning and inner displacements and each slab's far face, which DFT holds as they are. r²SCAN+rVV10 in our DFT code (PAW, 480 eV, dipole correction) relaxed up to 6 Å on each side of the interface, and the same atoms of each slab alone, for up to three pairs of endings. The values are those of the pair with the highest work of separation less the cost of its two cuts, which is the potential's less what the bare slabs gain in DFT. Band edges are those of the unstrained bulk crystals in HSE06, plus any spin–orbit shift from r²SCAN in VASP, lined up by the atoms' potentials in each slab's middle, and followed to the interface along any field there.", "check_against_measurements": {"summary": "The barriers were compared with published measurements on 249 pairs, whatever face was measured and with a pair's two barriers related by its measured gap, and were 0.45 eV off for electrons and 0.53 for holes (root mean square), with the largest misses on wide gaps. Their differences between two substrates under one metal beat predicting none, though for electrons only narrowly without the gaps of over 5 eV, but those between two metals on one substrate didn't: they were 0.44 eV off against 0.38, though 70% of those measured at 0.2 eV or more had the right sign. The works were compared with those of 62 pairs, mostly from liquid drops on ceramics or glass and then raised by 28% (the median by which the solid metals' calculated surface energies exceed their liquids' measured surface tensions), and were 0.76 J/m² too high on average, most of all on nitrides, SiC and diamond, and their differences were worse than predicting none (1.04 against 0.54 J/m²). The dipole is unchecked. Where two metals' barriers were calculated to differ by 0.65 eV or more, the measured difference was typically a third of that, so a ranking of metals is the calculation's, and may not hold in real contacts. The 25 electron barriers that were calculated at 0.6 eV or less, with 1.5 eV or more for holes, were 0.5 eV too low on average. About a fifth of the library was added after this comparison: most of its magnets, ordered alloys and semimetals, every crystal of over 24 atoms, and those with Pr, Nd or a noble gas. Eleven electron barriers with those metals, seven of them Cr's, were then 0.77 eV off, or 0.43 without Cr on BN, which was 2.2 eV too low. Three more were stopped unfinished.", "properties": {"electron barrier": {"bar": "missed, with an error in a change of substrate of 0.63 eV, against a bar of 0.40 and 1.31 for predicting no change", "least_change_taken_as_resolved": "0.65 eV"}, "hole barrier": {"bar": "missed, with an error in a change of substrate of 0.80 eV, against a bar of 0.40 and 1.71 for predicting no change", "least_change_taken_as_resolved": "0.8 eV"}}, "failed": {"a barrier's change between two metals on one substrate": "an error of 0.44 eV, against a bar of 0.40 and 0.38 for predicting no change", "work of separation": "an error in a change of 1.04 J/m², against a bar of 0.45 and 0.54 for predicting no change"}}, "known_limit": "Against measurements of liquid metals on crystals with a gap, this method's works of separation did worse than predicting no change. They are those of ideal, clean faces, and can be many times the measured ones, above all on diamond, SiC and nitrides.", "warnings": ["Under this face, AlGaAs₂'s ordered cell has planes with unlike shares of Ga and Al, where a random alloy's are alike. So its bare levels and the values belong to this ordering and ending, and needn't be the alloy's.", "AlGaAs₂ is a small ordered cell, which stands for a crystal whose mixed atoms are usually disordered. Its gap and band edges may differ from a random one's by a few tenths of an eV.", "Nothing tests how far the two crystals would react in time, or whether this interface could be grown. Other faces, endings or oxygen contents can give very different values."], "substrate": {"formula": "AlGaAs2", "space_group": "P-4m2", "lattice_lengths_A": [3.996, 3.996, 5.672], "face": "(100)", "cells_in_the_ending": 1, "outer_planes_before_relaxing": "AlAs, GaAs at 2.0 Å", "on_the_relaxed_bare_face": "each element's outermost atom lies at a depth of 0.0 Å for As, 0.7 Å for Al and 2.1 Å for Ga", "hse06_gap_eV": 1.75, "r2scan_rvv10_gap_without_spin_orbit_coupling_eV": 1.46, "spin_orbit_coupling_included": true, "bare_ionisation_energy_eV": 5.41, "bare_electron_affinity_eV": 3.66}, "film": {"formula": "AuSn", "space_group": "P6_3/mmc", "lattice_lengths_A": [4.334, 4.334, 5.586], "face": "(10-11)", "cells_in_the_ending": 1, "outer_planes_before_relaxing": "Au, AuSn at 1.4 Å, Sn at 1.8 Å", "on_the_relaxed_bare_face": "each element's outermost atom lies at a depth of 0.0 Å for Au and 0.6 Å for Sn", "note": "The lattice lengths are the unstrained crystal's, and the bare levels the strained film's.", "bare_work_function_eV": 4.63}, "fit": "4 cells of AuSn(10-11) on 5 of AlGaAs₂(100), with [11-2-3] along [011], in 113.3 Å² and 184 atoms; the film is strained by +0.6% and −3.4% in the plane and +2.1% along its normal", "values": {"electron_barrier_eV": 1.08, "hole_barrier_eV": 0.67, "work_of_separation_J_per_m2": 1.07, "shortest_distance_across_A": 2.47, "interface_dipole_eV": -0.11}, "standard_errors": {"work_of_separation_J_per_m2": 0.03, "electron_barrier_eV": 0.02, "hole_barrier_eV": 0.02, "interface_dipole_eV": 0.08, "shortest_distance_across_A": 0.02}, "definitions": {"electron_barrier_eV": "The substrate's conduction edge less the Fermi level.", "hole_barrier_eV": "The Fermi level less the substrate's valence edge.", "work_of_separation_J_per_m2": "The energy to part the interface into two relaxed slabs, with the film still strained.", "shortest_distance_across_A": "The shortest distance between an atom of the substrate and one of the film.", "interface_dipole_eV": "How far joining raises the film's levels against the substrate's, from where a common vacuum level puts them.", "standard_errors": "Rough allowances for tied endings, a field in a slab, charge in r²SCAN's bands or a semimetal's gap on the k-mesh. They aren't statistical, and leave out the method's own error."}, "search": ["the learned potential PET-MAD, with D3's dispersion, relaxed 64 placings of 4 pairs of endings, and has a work of separation of 1.07 J/m² for this one", "AlGaAs₂ ends, before relaxing and in one cell of its face, in AlAs, GaAs at 2.0 Å", "AuSn ends, before relaxing and in one cell of its face, in Au, AuSn at 1.4 Å, Sn at 1.8 Å", "AlGaAs₂'s indices are on its ordered cell's axes, and its (100) is the (110) face of its parent zincblende"], "other_endings": ["in the same DFT with AuSn ending in AuSn, Sn at 0.5 Å, Au at 1.8 Å, which ranks 0.05 J/m² behind: electron barrier 1.03 eV, hole barrier 0.72 eV, dipole −0.28 eV and work of separation 1.01 J/m², with a bare work function of 4.42 eV for AuSn and Au–Al nearest across (its joined cell's furthest atom, of Au, moved 1.31 Å; less sure, for a rearranged joined cell)", "in the same DFT with AlGaAs₂ ending in GaAs, AlAs at 2.0 Å and AuSn ending in AuSn, Sn at 0.5 Å, Au at 1.8 Å, which ranks 0.22 J/m² behind: electron barrier 1.01 eV, hole barrier 0.74 eV, dipole −0.35 eV and work of separation 0.86 J/m², with a bare ionisation energy of 5.51 eV for AlGaAs₂, a bare work function of 4.42 eV for AuSn and Au–Ga nearest across (its joined cell's furthest atom, of Au, moved 1.37 Å; less sure, for a rearranged joined cell)", "another pair of endings ties with the first, in this ranking or in the potential's alone, so its values could have come first"], "bonding": "shortest distance across 2.47 Å (Au–Al, the film's atom first); contacts within 1.17 times their covalent radii and 0.7 Å of both atoms' shortest: Au–Al 5.3 per nm² at 2.47–2.87 Å, Au–As 2.6 per nm² at 2.56–2.97 Å, Sn–As 1.8 per nm² at 2.69–2.71 Å", "structure": {"cell_A": [[3.996, 5.672, 0.0], [-11.988, 11.344, 0.0], [0.0, 0.0, 50.4]], "symbols": "Ga As Al As Ga As Al As Ga As Al As Ga As Al As Ga As Al As Ga As Al As Ga As Al As Ga As Al As Ga As Al As Ga As Al As Ga As Al As Ga As Al As Ga As Al As Ga As Al As Ga As Al As Ga As Al As Ga As Al As Ga As Al As Ga As Al As Ga As Al As Ga As Al As Ga As Al As Ga As Al As Ga As Al As Ga As Al As Ga As Al As Ga As Al As Ga As Al As Ga As Al As Ga As Al As Sn Au Sn Au Sn Au Sn Au Sn Au Sn Au Sn Au Sn Au Sn Au Sn Au Sn Au Sn Au Sn Au Sn Au Sn Au Sn Au Sn Au Sn Au Sn Au Sn Au Sn Au Sn Au Sn Au Sn Au Sn Au Sn Au Sn Au Sn Au Sn Au Sn Au Sn Au Sn Au", "substrate_atoms": 120, "positions_from_the_learned_potential_A": [[-7.99, 10.93, 8.32], [-9.99, 9.75, 7.63], [-5.99, 14.19, 9.76], [-7.99, 12.78, 9.88], [-7.99, 11.33, 11.87], [-9.99, 9.89, 11.83], [-5.99, 14.18, 13.85], [-7.99, 12.76, 13.85], [-7.99, 11.34, 15.85], [-9.99, 9.92, 15.85], [-5.99, 14.18, 17.85], [-7.99, 12.76, 17.85], [-7.99, 11.34, 19.85], [-9.99, 9.92, 19.85], [-5.99, 14.18, 21.84], [-7.99, 12.76, 21.84], [-7.99, 11.34, 23.84], [-9.99, 9.92, 23.84], [-6.0, 14.2, 25.85], [-7.97, 12.77, 25.85], [-7.99, 11.37, 27.87], [-10.0, 9.99, 27.83], [-5.94, 14.26, 29.82], [-7.95, 12.87, 29.81], [-4.0, 5.25, 8.32], [-2.0, 9.75, 7.63], [-2.0, 8.52, 9.76], [-4.0, 7.1, 9.88], [-3.99, 5.65, 11.87], [-2.0, 9.89, 11.83], [-2.0, 8.51, 13.85], [-4.0, 7.09, 13.85], [-4.0, 5.67, 15.85], [-2.0, 9.92, 15.85], [-2.0, 8.51, 17.85], [-4.0, 7.09, 17.85], [-4.0, 5.67, 19.85], [-2.0, 9.92, 19.85], [-2.0, 8.51, 21.84], [-4.0, 7.09, 21.84], [-4.0, 5.67, 23.84], [-2.0, 9.92, 23.84], [-2.0, 8.51, 25.83], [-4.01, 7.12, 25.82], [-3.96, 5.68, 27.79], [-2.0, 9.97, 27.81], [-1.99, 8.17, 29.41], [-3.93, 6.83, 29.94], [-4.0, 10.93, 8.32], [-6.0, 9.75, 7.63], [-5.99, 8.52, 9.76], [-4.0, 12.78, 9.88], [-3.99, 11.33, 11.87], [-5.99, 9.89, 11.83], [-5.99, 8.51, 13.85], [-4.0, 12.76, 13.85], [-4.0, 11.34, 15.85], [-5.99, 9.92, 15.85], [-5.99, 8.51, 17.85], [-4.0, 12.76, 17.85], [-4.0, 11.34, 19.85], [-5.99, 9.92, 19.85], [-5.99, 8.51, 21.84], [-4.0, 12.76, 21.84], [-4.0, 11.34, 23.84], [-5.99, 9.92, 23.84], [-6.0, 8.53, 25.86], [-4.0, 12.79, 25.82], [-4.02, 11.34, 27.78], [-6.0, 9.91, 27.92], [-5.84, 8.38, 29.86], [-3.97, 12.78, 29.73], [-7.99, 16.6, 8.32], [1.99, 4.08, 7.63], [2.0, 2.85, 9.76], [-0.0, 1.43, 9.88], [-7.99, 17.0, 11.87], [2.0, 4.22, 11.83], [2.0, 2.84, 13.85], [-0.0, 1.42, 13.85], [0.0, 0.0, 15.85], [2.0, 4.25, 15.85], [2.0, 2.84, 17.85], [-0.0, 1.42, 17.85], [0.0, 0.0, 19.85], [2.0, 4.25, 19.85], [2.0, 2.84, 21.84], [-0.0, 1.42, 21.84], [0.0, 0.0, 23.84], [2.0, 4.25, 23.84], [-9.98, 14.17, 25.86], [-0.01, 1.42, 25.83], [3.95, 5.68, 27.82], [1.99, 4.18, 27.91], [2.02, 2.92, 30.09], [-0.05, 1.41, 29.83], [-0.0, 5.25, 8.32], [-2.0, 4.08, 7.63], [-2.0, 2.85, 9.76], [-0.0, 7.1, 9.88], [0.0, 5.65, 11.87], [-2.0, 4.22, 11.83], [-2.0, 2.84, 13.85], [-0.0, 7.09, 13.85], [-0.0, 5.67, 15.85], [-2.0, 4.25, 15.85], [-2.0, 2.84, 17.85], [-0.0, 7.09, 17.85], [-0.0, 5.67, 19.85], [-2.0, 4.25, 19.85], [-2.0, 2.84, 21.84], [-0.0, 7.09, 21.84], [-0.0, 5.67, 23.84], [-2.0, 4.25, 23.84], [-1.99, 2.83, 25.83], [0.0, 7.1, 25.82], [0.03, 5.61, 27.77], [-1.99, 4.25, 27.82], [-1.98, 2.97, 29.89], [0.14, 7.05, 29.74], [-0.07, 4.84, 42.77], [-2.74, 3.75, 42.42], [-1.29, 1.46, 42.32], [-1.85, 6.15, 40.96], [-2.48, 3.78, 39.6], [-1.08, 1.33, 39.38], [0.31, 5.94, 39.13], [-0.33, 3.54, 37.77], [-1.05, 1.19, 36.42], [0.36, 5.77, 36.19], [-2.2, 4.72, 35.81], [1.08, 8.06, 34.53], [0.37, 5.52, 33.33], [-2.05, 4.18, 32.06], [-0.71, 1.92, 32.88], [-1.47, 6.88, 31.71], [-8.06, 14.77, 42.77], [1.26, 2.34, 42.42], [-9.28, 11.38, 42.32], [2.15, 4.73, 40.96], [1.52, 2.36, 39.6], [-9.08, 11.25, 39.38], [-7.68, 15.87, 39.13], [-8.32, 13.47, 37.77], [-9.05, 11.06, 36.52], [-7.68, 15.78, 36.29], [1.79, 3.3, 35.8], [-10.67, 12.21, 34.49], [-7.68, 15.38, 33.52], [1.76, 3.19, 32.7], [-8.55, 12.21, 32.39], [2.9, 5.3, 31.37], [-8.06, 7.68, 42.77], [-6.73, 12.26, 42.42], [-5.29, 9.96, 42.32], [-5.84, 14.66, 40.96], [-6.48, 12.29, 39.6], [-5.08, 9.84, 39.38], [-7.68, 8.78, 39.13], [-4.33, 12.05, 37.77], [-4.99, 9.63, 36.5], [-7.59, 8.63, 36.26], [-6.2, 13.26, 36.0], [-6.86, 10.84, 34.68], [-7.51, 8.38, 33.46], [-6.09, 13.02, 33.22], [-4.4, 11.31, 31.94], [-9.44, 9.76, 31.94], [-4.07, 6.26, 42.77], [-2.74, 10.84, 42.42], [-1.29, 8.55, 42.32], [-5.84, 7.57, 40.96], [-2.48, 10.87, 39.6], [-1.08, 8.42, 39.38], [-3.69, 7.36, 39.13], [-4.33, 4.96, 37.77], [-1.01, 8.28, 36.41], [-3.55, 7.2, 36.28], [-6.2, 6.11, 35.95], [-3.06, 9.51, 34.48], [-3.4, 6.89, 33.53], [-5.94, 6.08, 33.03], [-0.72, 9.3, 32.76], [-5.11, 8.8, 32.22]], "relaxed_positions_A": [[-7.99, 10.93, 8.32], [-9.99, 9.75, 7.63], [-5.99, 14.19, 9.76], [-7.99, 12.78, 9.88], [-7.99, 11.33, 11.87], [-9.99, 9.89, 11.83], [-5.99, 14.18, 13.85], [-7.99, 12.76, 13.85], [-7.99, 11.34, 15.85], [-9.99, 9.92, 15.85], [-5.99, 14.18, 17.85], [-7.99, 12.76, 17.85], [-7.99, 11.34, 19.85], [-9.99, 9.92, 19.85], [-5.99, 14.18, 21.84], [-7.99, 12.76, 21.84], [-7.99, 11.34, 23.84], [-9.99, 9.92, 23.84], [-6.0, 14.2, 25.85], [-7.97, 12.75, 25.85], [-8.0, 11.34, 27.87], [-10.0, 9.96, 27.84], [-5.96, 14.24, 29.85], [-7.98, 12.86, 29.79], [-4.0, 5.25, 8.32], [-2.0, 9.75, 7.63], [-2.0, 8.52, 9.76], [-4.0, 7.1, 9.88], [-3.99, 5.65, 11.87], [-2.0, 9.89, 11.83], [-2.0, 8.51, 13.85], [-4.0, 7.09, 13.85], [-4.0, 5.67, 15.85], [-2.0, 9.92, 15.85], [-2.0, 8.51, 17.85], [-4.0, 7.09, 17.85], [-4.0, 5.67, 19.85], [-2.0, 9.92, 19.85], [-2.0, 8.51, 21.84], [-4.0, 7.09, 21.84], [-4.0, 5.67, 23.84], [-2.0, 9.92, 23.84], [-1.99, 8.52, 25.84], [-3.99, 7.11, 25.82], [-3.94, 5.69, 27.8], [-1.99, 10.01, 27.8], [-1.97, 8.24, 29.42], [-3.9, 6.88, 29.92], [-4.0, 10.93, 8.32], [-6.0, 9.75, 7.63], [-5.99, 8.52, 9.76], [-4.0, 12.78, 9.88], [-3.99, 11.33, 11.87], [-5.99, 9.89, 11.83], [-5.99, 8.51, 13.85], [-4.0, 12.76, 13.85], [-4.0, 11.34, 15.85], [-5.99, 9.92, 15.85], [-5.99, 8.51, 17.85], [-4.0, 12.76, 17.85], [-4.0, 11.34, 19.85], [-5.99, 9.92, 19.85], [-5.99, 8.51, 21.84], [-4.0, 12.76, 21.84], [-4.0, 11.34, 23.84], [-5.99, 9.92, 23.84], [-5.99, 8.53, 25.88], [-4.0, 12.79, 25.82], [-4.03, 11.36, 27.79], [-5.99, 9.91, 27.93], [-5.84, 8.4, 29.9], [-3.96, 12.8, 29.75], [-7.99, 16.6, 8.32], [1.99, 4.08, 7.63], [2.0, 2.85, 9.76], [-0.0, 1.43, 9.88], [-7.99, 17.0, 11.87], [2.0, 4.22, 11.83], [2.0, 2.84, 13.85], [0.0, 1.42, 13.85], [0.0, 0.0, 15.85], [2.0, 4.25, 15.85], [2.0, 2.84, 17.85], [0.0, 1.42, 17.85], [0.0, 0.0, 19.85], [2.0, 4.25, 19.85], [2.0, 2.84, 21.84], [0.0, 1.42, 21.84], [0.0, 0.0, 23.84], [2.0, 4.25, 23.84], [-9.98, 14.16, 25.86], [-0.0, 1.41, 25.83], [3.94, 5.66, 27.81], [1.98, 4.17, 27.91], [1.99, 2.89, 30.09], [-0.06, 1.39, 29.81], [-0.0, 5.25, 8.32], [-2.0, 4.08, 7.63], [-2.0, 2.85, 9.76], [-0.0, 7.1, 9.88], [0.0, 5.65, 11.87], [-2.0, 4.22, 11.83], [-2.0, 2.84, 13.85], [0.0, 7.09, 13.85], [0.0, 5.67, 15.85], [-2.0, 4.25, 15.85], [-2.0, 2.84, 17.85], [0.0, 7.09, 17.85], [0.0, 5.67, 19.85], [-2.0, 4.25, 19.85], [-2.0, 2.84, 21.84], [0.0, 7.09, 21.84], [0.0, 5.67, 23.84], [-2.0, 4.25, 23.84], [-1.99, 2.83, 25.84], [0.0, 7.09, 25.83], [0.03, 5.6, 27.78], [-1.98, 4.24, 27.84], [-1.99, 2.94, 29.93], [0.12, 7.06, 29.72], [-0.04, 4.84, 42.79], [-2.71, 3.76, 42.43], [-1.26, 1.46, 42.33], [-1.82, 6.15, 40.97], [-2.45, 3.78, 39.62], [-1.05, 1.33, 39.4], [0.34, 5.95, 39.14], [-0.3, 3.55, 37.79], [-1.06, 1.2, 36.43], [0.37, 5.75, 36.14], [-2.2, 4.72, 35.8], [1.03, 8.07, 34.53], [0.42, 5.55, 33.25], [-2.11, 4.12, 32.13], [-0.74, 1.88, 32.92], [-1.51, 6.79, 31.68], [-8.03, 14.77, 42.79], [1.29, 2.34, 42.43], [-9.25, 11.39, 42.33], [2.18, 4.74, 40.97], [1.55, 2.36, 39.62], [-9.04, 11.26, 39.4], [-7.65, 15.87, 39.14], [-8.29, 13.47, 37.79], [-8.99, 11.08, 36.52], [-7.63, 15.81, 36.35], [1.83, 3.29, 35.84], [-10.64, 12.21, 34.52], [-7.73, 15.38, 33.59], [1.74, 3.15, 32.69], [-8.56, 12.21, 32.36], [2.98, 5.26, 31.38], [-8.03, 7.68, 42.79], [-6.7, 12.26, 42.43], [-5.25, 9.97, 42.33], [-5.81, 14.66, 40.97], [-6.44, 12.29, 39.62], [-5.05, 9.84, 39.4], [-7.65, 8.78, 39.14], [-4.29, 12.06, 37.79], [-4.97, 9.65, 36.47], [-7.56, 8.63, 36.26], [-6.17, 13.3, 35.99], [-6.85, 10.89, 34.68], [-7.56, 8.48, 33.42], [-6.13, 13.06, 33.16], [-4.43, 11.34, 31.95], [-9.55, 9.83, 31.93], [-4.04, 6.26, 42.79], [-2.71, 10.85, 42.43], [-1.26, 8.55, 42.33], [-5.81, 7.57, 40.97], [-2.45, 10.87, 39.62], [-1.05, 8.42, 39.4], [-3.65, 7.36, 39.14], [-4.29, 4.97, 37.79], [-1.0, 8.27, 36.43], [-3.54, 7.19, 36.29], [-6.19, 6.13, 35.95], [-2.99, 9.48, 34.53], [-3.42, 6.89, 33.52], [-5.99, 6.12, 33.08], [-0.82, 9.28, 32.7], [-5.11, 8.82, 32.27]], "largest_force_eV_per_A": 0.036}, "run_times": ["structure search with the learned potential PET-MAD and D3 (184 atoms): 740 s on 16 vCPUs (AMD EPYC).", "r²SCAN+rVV10 potentials and edges of a bulk crystal in our DFT code (4 atoms): 7 s on 16 vCPUs (Intel Xeon).", "HSE06 band edges of a bulk crystal in our DFT code (4 atoms): 9 s on 16 vCPUs (AMD EPYC).", "r²SCAN+rVV10 relaxation of a slab in our DFT code, 7 runs (64 to 184 atoms): 88 to 1,075 s each on 16 vCPUs (AMD EPYC, Intel Xeon).", "r²SCAN+rVV10 single point of a slab in our DFT code, 3 runs (184 atoms): 250 to 476 s each on 60 vCPUs (AMD EPYC, Intel Xeon).", "r²SCAN+rVV10 single point of a slab in our DFT code, 4 runs (64 to 120 atoms): 76 to 272 s each on 16 vCPUs (AMD EPYC, Intel Xeon)."]}